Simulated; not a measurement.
{"series": "Pairs of an interstitial F with a defect on a site of Zr in monoclinic ZrO2, at the charge -2", "what_changes": "the partner", "about": "These values are gathered from the members' own records, and the series may have further members that aren't given here. A pair of members is compared in the methods that have both. The methods disagree on it if two put it in opposite orders, each by more than any stated margin, and it's otherwise too close to tell if one is within that margin. Signs are counted likewise. A percentage is null where the mean size is within the margin. Agreement between methods doesn't show that they're right.", "quantities": [{"quantity": "the relaxation volume with the Fermi level tied to the valence band's edge, in Å³", "methods_and_checks": ["Plane-wave PAW DFT, from supercells' stresses, with each method on its own lattice. Against measurements, and as a share of their mean size, HSE06 missed the volumes of 12 dopants in Si, Ge, GaAs and diamond by 20% on average, the pressure shifts of 16 levels in Si, Ge, GaAs and InP by 19%, and the traceless dipoles of 6 defects in Si and diamond by 26%, with every clear sign right. Most of those levels' shifts are largely the band's own. No other host was checked, and so no oxide or nitride."], "members": [{"member": "Ga on a site of Zr", "HSE06": -2.9, "DD-r²SCAN": -2.0, "r²SCAN": -1.6}, {"member": "La on a site of Zr", "HSE06": 15.0, "DD-r²SCAN": 18.3, "r²SCAN": 18.5}, {"member": "Ti on a site of Zr", "HSE06": -0.7, "DD-r²SCAN": 1.5, "r²SCAN": 1.4}, {"member": "Y on a site of Zr", "HSE06": 7.9, "DD-r²SCAN": 10.8, "r²SCAN": 10.9}], "agreement": {"margin": 0.7, "all methods": {"on_each_member's_sign": {"agree": 3, "disagree": 0, "too_close_to_tell": 1}, "on_each_pair's_order": {"agree": 6, "disagree": 0}}, "DD-r²SCAN against HSE06": {"on_each_member's_sign": {"agree": 3, "disagree": 0, "too_close_to_tell": 1}, "on_each_pair's_order": {"agree": 6, "disagree": 0}, "mean_difference": 2.33, "mean_absolute_difference_as_percent_of_the_mean_size": 35.1, "mean_absolute_difference_in_changes_between_members_as_percent_of_their_mean_size": 12.7}, "r²SCAN against HSE06": {"on_each_member's_sign": {"agree": 3, "disagree": 0, "too_close_to_tell": 1}, "on_each_pair's_order": {"agree": 6, "disagree": 0}, "mean_difference": 2.47, "mean_absolute_difference_as_percent_of_the_mean_size": 37.4, "mean_absolute_difference_in_changes_between_members_as_percent_of_their_mean_size": 12.0}}}]}